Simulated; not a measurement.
{"material": "P6₃/mmc Zr(10-10) on I4/mmm Ba₄As₂O(001)", "family": "metals on semiconductors and insulators", "design": {"substrate": "Ba4As2O", "film": "Zr", "fit": 1}, "method": "One abrupt interface between two stoichiometric slabs in vacuum, at 0 K, with the film strained to the substrate. Indices are on the axes of each space group's standard setting. Each crystal was relaxed beforehand in r²SCAN+rVV10 in VASP. The learned potential PET-MAD ranked its faces and endings, and with D3 chose the arrangement, and but for magnetic metals and some other magnets set the film's thinning and inner displacements and each slab's far face, which DFT holds as they are. r²SCAN+rVV10 in our DFT code (PAW, 480 eV, dipole correction) relaxed up to 6 Å on each side of the interface, and the same atoms of each slab alone, for up to three pairs of endings. The values are those of the pair with the highest work of separation less the cost of its two cuts, which is the potential's less what the bare slabs gain in DFT. Band edges are those of the unstrained bulk crystals in HSE06, plus any spin–orbit shift from r²SCAN in VASP, lined up by the atoms' potentials in each slab's middle, and followed to the interface along any field there.", "check_against_measurements": {"summary": "The barriers were compared with published measurements on 249 pairs, whatever face was measured and with a pair's two barriers related by its measured gap, and were 0.45 eV off for electrons and 0.53 for holes (root mean square), with the largest misses on wide gaps. Their differences between two substrates under one metal beat predicting none, though for electrons only narrowly without the gaps of over 5 eV, but those between two metals on one substrate didn't: they were 0.44 eV off against 0.38, though 70% of those measured at 0.2 eV or more had the right sign. The works were compared with those of 62 pairs, mostly from liquid drops on ceramics or glass and then raised by 28% (the median by which the solid metals' calculated surface energies exceed their liquids' measured surface tensions), and were 0.76 J/m² too high on average, most of all on nitrides, SiC and diamond, and their differences were worse than predicting none (1.04 against 0.54 J/m²). The dipole is unchecked. Where two metals' barriers were calculated to differ by 0.65 eV or more, the measured difference was typically a third of that, so a ranking of metals is the calculation's, and may not hold in real contacts. The 25 electron barriers that were calculated at 0.6 eV or less, with 1.5 eV or more for holes, were 0.5 eV too low on average. About a fifth of the library was added after this comparison: most of its magnets, ordered alloys and semimetals, every crystal of over 24 atoms, and those with Pr, Nd or a noble gas. Eleven electron barriers with those metals, seven of them Cr's, were then 0.77 eV off, or 0.43 without Cr on BN, which was 2.2 eV too low. Three more were stopped unfinished.", "properties": {"electron barrier": {"bar": "missed, with an error in a change of substrate of 0.63 eV, against a bar of 0.40 and 1.31 for predicting no change", "least_change_taken_as_resolved": "0.65 eV"}, "hole barrier": {"bar": "missed, with an error in a change of substrate of 0.80 eV, against a bar of 0.40 and 1.71 for predicting no change", "least_change_taken_as_resolved": "0.8 eV"}}, "failed": {"a barrier's change between two metals on one substrate": "an error of 0.44 eV, against a bar of 0.40 and 0.38 for predicting no change", "work of separation": "an error in a change of 1.04 J/m², against a bar of 0.45 and 0.54 for predicting no change"}}, "known_limit": "Against measurements of liquid metals on crystals with a gap, this method's works of separation did worse than predicting no change. They are those of ideal, clean faces, and can be many times the measured ones, above all on diamond, SiC and nitrides. Our DFT code often warns that a k-mesh, which is shifted off Γ, lacks the crystal's symmetry. For 107 bulk crystals with that warning, the HSE06 gaps were within 0.1 eV of VASP's. Its effect on the slabs is untested.", "warnings": ["Nothing tests how far the two crystals would react in time, or whether this interface could be grown. Other faces, endings or oxygen contents can give very different values."], "caution": "Some of these results are doubtful; see the notes after them.", "substrate": {"formula": "Ba4As2O", "space_group": "I4/mmm", "lattice_lengths_A": [5.136, 5.136, 17.242], "face": "(001)", "cells_in_the_ending": 1, "outer_planes_before_relaxing": "Ba, As at 0.7 Å", "on_the_relaxed_bare_face": "each element's outermost atom lies at a depth of 0.0 Å for Ba, 0.7 Å for As and 2.5 Å for O", "hse06_gap_eV": 1.13, "r2scan_rvv10_gap_without_spin_orbit_coupling_eV": 0.94, "spin_orbit_coupling_included": true, "bare_ionisation_energy_eV": 3.28, "bare_electron_affinity_eV": 2.14}, "film": {"formula": "Zr", "space_group": "P6_3/mmc", "lattice_lengths_A": [3.236, 3.236, 5.14], "face": "(10-10)", "cells_in_the_ending": 1, "outer_planes_before_relaxing": "Zr, Zr at 0.9 Å, Zr at 2.8 Å", "note": "The lattice lengths are the unstrained crystal's, and the bare levels the strained film's.", "bare_work_function_eV": 3.72}, "fit": "5 cells of Zr(10-10) on 3 of Ba₄As₂O(001), with [0001] along [010], in 79.1 Å² and 113 atoms; the film is strained by −0.1% and −4.8% in the plane and +2.5% along its normal", "values": {"electron_barrier_eV": 0.01, "hole_barrier_eV": 1.13, "work_of_separation_J_per_m2": 1.64, "shortest_distance_across_A": 2.75, "interface_dipole_eV": 1.57}, "standard_errors": {"electron_barrier_eV": 0.2, "hole_barrier_eV": 0.2, "interface_dipole_eV": 0.2}, "definitions": {"electron_barrier_eV": "The substrate's conduction edge less the Fermi level.", "hole_barrier_eV": "The Fermi level less the substrate's valence edge.", "work_of_separation_J_per_m2": "The energy to part the interface into two relaxed slabs, with the film still strained.", "shortest_distance_across_A": "The shortest distance between an atom of the substrate and one of the film.", "interface_dipole_eV": "How far joining raises the film's levels against the substrate's, from where a common vacuum level puts them.", "standard_errors": "Rough allowances for tied endings, a field in a slab, charge in r²SCAN's bands or a semimetal's gap on the k-mesh. They aren't statistical, and leave out the method's own error."}, "search": ["the learned potential PET-MAD, with D3's dispersion, relaxed 32 placings, and has a work of separation of 1.88 J/m² for this one", "Ba₄As₂O ends, before relaxing and in one cell of its face, in Ba, As at 0.7 Å", "Zr ends, before relaxing and in one cell of its face, in Zr, Zr at 0.9 Å, Zr at 2.8 Å"], "other_endings": [], "bonding": "shortest distance across 2.75 Å (Zr–As, the film's atom first); contacts within 1.17 times their covalent radii and 0.7 Å of both atoms' shortest: Zr–As 6.3 per nm² at 2.75–3.24 Å, Zr–Ba 10.1 per nm² at 3.34–4.04 Å", "structure": {"cell_A": [[5.136, 0.0, 0.0], [0.0, 15.408, 0.0], [0.0, 0.0, 51.2]], "symbols": "Ba As Ba Ba O As Ba Ba As Ba Ba O As Ba Ba As Ba Ba O As Ba Ba As Ba Ba O As Ba Ba As Ba Ba O As Ba Ba As Ba Ba O As Ba Ba As Ba Ba O As Ba Ba As Ba Ba O As Ba Ba As Ba Ba O As Ba Zr Zr Zr Zr Zr Zr Zr Zr Zr Zr Zr Zr Zr Zr Zr Zr Zr Zr Zr Zr Zr Zr Zr Zr Zr Zr Zr Zr Zr Zr Zr Zr Zr Zr Zr Zr Zr Zr Zr Zr Zr Zr Zr Zr Zr Zr Zr Zr Zr Zr", "substrate_atoms": 63, "positions_from_the_learned_potential_A": [[0.0, 0.01, 6.62], [2.56, 2.57, 7.36], [2.57, 0.0, 9.6], [5.13, 2.57, 9.6], [0.0, 0.0, 9.19], [2.57, 2.57, 12.09], [0.0, 0.0, 12.77], [2.57, 2.57, 15.35], [0.0, 0.0, 16.03], [0.0, 2.57, 18.37], [2.57, 0.0, 18.37], [2.57, 2.57, 18.37], [0.0, 0.0, 20.71], [2.57, 2.57, 21.39], [0.0, 0.0, 23.97], [2.57, 2.57, 24.65], [2.57, 0.02, 27.16], [5.13, 2.58, 27.01], [0.0, 15.4, 27.12], [2.58, 2.73, 29.53], [0.0, 15.3, 29.95], [0.0, 5.15, 6.62], [2.56, 7.7, 7.36], [2.57, 5.14, 9.6], [5.13, 7.71, 9.6], [0.0, 5.14, 9.19], [2.57, 7.7, 12.09], [0.0, 5.14, 12.77], [2.57, 7.7, 15.35], [0.0, 5.14, 16.03], [0.0, 7.7, 18.37], [2.57, 5.14, 18.37], [2.57, 7.7, 18.37], [0.0, 5.14, 20.71], [2.57, 7.7, 21.39], [0.0, 5.14, 23.97], [2.57, 7.7, 24.65], [2.57, 5.1, 27.01], [0.0, 7.7, 26.82], [0.0, 5.14, 26.87], [2.57, 7.75, 29.26], [0.0, 5.4, 29.86], [0.0, 10.29, 6.62], [2.56, 12.84, 7.36], [2.57, 10.27, 9.6], [5.13, 12.85, 9.6], [0.0, 10.28, 9.19], [2.57, 12.84, 12.09], [0.0, 10.27, 12.77], [2.57, 12.84, 15.35], [0.0, 10.27, 16.03], [0.0, 12.84, 18.37], [2.57, 10.27, 18.37], [2.57, 12.84, 18.37], [0.0, 10.27, 20.71], [2.57, 12.84, 21.39], [0.0, 10.27, 23.97], [2.57, 12.84, 24.65], [2.57, 10.28, 26.95], [5.13, 12.84, 26.92], [0.0, 10.27, 26.88], [2.58, 12.61, 29.47], [0.01, 10.16, 29.78], [0.01, 12.19, 44.58], [2.58, 10.64, 43.5], [0.01, 10.65, 41.82], [2.58, 9.1, 40.7], [0.01, 12.19, 38.94], [2.58, 10.64, 37.85], [0.01, 10.64, 36.09], [2.57, 9.1, 34.94], [0.01, 12.21, 33.3], [2.58, 10.73, 32.2], [0.01, 15.27, 44.58], [2.58, 13.72, 43.5], [0.01, 13.73, 41.82], [2.58, 12.18, 40.7], [0.01, 15.27, 38.94], [2.58, 13.72, 37.85], [0.01, 13.73, 36.11], [2.57, 12.21, 34.96], [0.0, 15.27, 33.31], [2.58, 13.68, 32.04], [0.01, 2.94, 44.58], [2.58, 1.4, 43.5], [0.01, 1.4, 41.82], [2.58, 15.27, 40.7], [0.01, 2.94, 38.94], [2.58, 1.4, 37.85], [0.01, 1.4, 36.11], [2.57, 15.27, 34.97], [0.01, 2.91, 33.3], [2.57, 1.47, 32.05], [0.01, 6.03, 44.58], [2.58, 4.48, 43.5], [0.01, 4.48, 41.82], [2.58, 2.94, 40.7], [0.01, 6.02, 38.94], [2.58, 4.48, 37.85], [0.01, 4.48, 36.09], [2.57, 2.92, 34.96], [0.01, 6.0, 33.29], [2.58, 4.38, 32.17], [0.01, 9.11, 44.58], [2.58, 7.56, 43.5], [0.01, 7.57, 41.82], [2.58, 6.02, 40.7], [0.01, 9.11, 38.94], [2.58, 7.56, 37.85], [0.01, 7.56, 36.09], [2.58, 6.03, 34.96], [0.0, 9.1, 33.27], [2.57, 7.57, 31.98]], "relaxed_positions_A": [[0.0, 0.01, 6.62], [2.56, 2.57, 7.36], [2.57, 0.0, 9.6], [5.13, 2.57, 9.6], [0.0, 0.0, 9.19], [2.57, 2.57, 12.09], [0.0, 0.0, 12.77], [2.57, 2.57, 15.35], [0.0, 0.0, 16.03], [0.0, 2.57, 18.37], [2.57, 0.0, 18.37], [2.57, 2.57, 18.37], [0.0, 0.0, 20.71], [2.57, 2.57, 21.39], [0.0, 0.0, 23.97], [2.57, 2.57, 24.65], [2.57, -0.0, 27.19], [5.14, 2.58, 26.96], [0.0, 15.4, 26.92], [2.57, 2.77, 29.54], [0.0, 15.33, 29.94], [0.0, 5.15, 6.62], [2.56, 7.7, 7.36], [2.57, 5.14, 9.6], [5.13, 7.71, 9.6], [0.0, 5.14, 9.19], [2.57, 7.7, 12.09], [0.0, 5.14, 12.77], [2.57, 7.7, 15.35], [0.0, 5.14, 16.03], [0.0, 7.7, 18.37], [2.57, 5.14, 18.37], [2.57, 7.7, 18.37], [0.0, 5.14, 20.71], [2.57, 7.7, 21.39], [0.0, 5.14, 23.97], [2.57, 7.7, 24.65], [2.57, 5.12, 26.99], [0.0, 7.7, 26.8], [0.0, 5.13, 26.72], [2.57, 7.73, 29.22], [0.0, 5.38, 29.83], [0.0, 10.29, 6.62], [2.56, 12.84, 7.36], [2.57, 10.27, 9.6], [5.13, 12.85, 9.6], [0.0, 10.28, 9.19], [2.57, 12.84, 12.09], [0.0, 10.27, 12.77], [2.57, 12.84, 15.35], [0.0, 10.27, 16.03], [0.0, 12.84, 18.37], [2.57, 10.27, 18.37], [2.57, 12.84, 18.37], [0.0, 10.27, 20.71], [2.57, 12.84, 21.39], [0.0, 10.27, 23.97], [2.57, 12.84, 24.65], [2.57, 10.28, 26.95], [5.14, 12.82, 26.92], [0.0, 10.27, 26.69], [2.57, 12.57, 29.49], [0.0, 10.06, 29.81], [0.0, 12.21, 44.51], [2.58, 10.66, 43.43], [0.0, 10.66, 41.75], [2.57, 9.12, 40.63], [0.01, 12.21, 38.88], [2.57, 10.66, 37.79], [0.01, 10.66, 36.05], [2.57, 9.11, 34.91], [0.0, 12.22, 33.22], [2.57, 10.73, 32.15], [0.0, 15.29, 44.51], [2.58, 13.74, 43.43], [0.0, 13.75, 41.75], [2.57, 12.2, 40.63], [0.01, 15.29, 38.88], [2.57, 13.74, 37.79], [0.01, 13.74, 36.06], [2.57, 12.21, 34.92], [0.01, 15.29, 33.29], [2.57, 13.72, 32.05], [0.0, 2.96, 44.51], [2.58, 1.42, 43.43], [0.0, 1.42, 41.75], [2.57, 15.28, 40.63], [0.01, 2.96, 38.88], [2.57, 1.41, 37.79], [0.01, 1.43, 36.06], [2.57, 15.28, 34.95], [0.0, 2.95, 33.21], [2.57, 1.45, 32.06], [0.0, 6.04, 44.51], [2.58, 4.5, 43.43], [0.0, 4.5, 41.75], [2.57, 2.96, 40.63], [0.01, 6.04, 38.88], [2.57, 4.5, 37.79], [0.01, 4.5, 36.05], [2.57, 2.95, 34.91], [0.0, 6.04, 33.22], [2.57, 4.44, 32.12], [0.0, 9.12, 44.51], [2.58, 7.58, 43.43], [0.0, 7.58, 41.75], [2.57, 6.04, 40.63], [0.01, 9.12, 38.88], [2.57, 7.58, 37.79], [0.01, 7.58, 36.05], [2.57, 6.05, 34.92], [0.0, 9.13, 33.21], [2.57, 7.59, 31.96]], "largest_force_eV_per_A": 0.039}, "notes_on_the_results": {"warnings": ["The Fermi level has reached r²SCAN's own conduction band, whose carriers hold it back, so the barriers are less sure. The edges are read just behind the relaxed atoms."]}, "run_times": ["structure search with the learned potential PET-MAD and D3 (113 atoms): 100 s on 16 vCPUs (AMD EPYC).", "r²SCAN+rVV10 potentials and edges of a bulk crystal in our DFT code (7 atoms): 6 s on 16 vCPUs (AMD EPYC).", "HSE06 band edges of a bulk crystal in our DFT code (7 atoms): 10 s on 16 vCPUs (AMD EPYC).", "r²SCAN+rVV10 relaxation of a slab in our DFT code, 3 runs (50 to 113 atoms): 54 to 580 s each on 16 vCPUs (AMD EPYC, Intel Xeon).", "r²SCAN+rVV10 single point of a slab in our DFT code, 3 runs (50 to 113 atoms): 35 to 163 s each on 16 vCPUs (AMD EPYC, Intel Xeon)."]}